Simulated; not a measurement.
{"series": "Wet etching by water, helped by HF, with 3 further water molecules: Si–OSiH₃, with OH or F on the centre", "what_changes": "the number of F groups on the centre", "about": "These values are gathered from the members' own records, and the series may have further members that aren't given here. A pair of members is compared in the methods that have both. The methods disagree on it if two put it in opposite orders, each by more than any stated margin, and it's otherwise too close to tell if one is within that margin. Signs are counted likewise. A percentage is null where the mean size is within the margin. Agreement between methods doesn't show that they're right.", "quantities": [{"quantity": "the free-energy barrier at 25 °C, in kJ/mol, as the largest rise from the separate reactants, their complex or an intermediate", "methods_and_checks": ["Each cluster is a free molecule, whose name gives the bond that breaks after a dash, or as atoms 1 and 2 of its SMILES, and one step's rate isn't a film's etch rate. The functionals' values are def2-TZVPD single points by PySCF 2.15.1, in SMD water unless another continuum is named, on B3LYP-D4's structures, which a learned potential proposed, and with B3LYP-D4's vibrations. Any CCSD(T) is Psi4 1.11's DLPNO, with MP2's correction to the basis limit and ωB97M-V's solvation. The separate reactants are the cluster alone, and the etchant with its waters, each at 1 mol/L but for water, which is pure. Every method's barrier is along the path whose top is the lowest found by ωB97M-V, though it may start from a minimum beside that path, and every method's highest free energy is on that same path, which needn't be the lowest by the other methods. These calculations missed their check against measurements. ωB97M-V's barriers are 13 kJ/mol (17%) off on average for molecules in water, and order 49 of 53 clearly different pairs rightly, but its differences are about as far off as the measured ones are large. Against films' etch rates it's 27 kJ/mol (30%) off for Si, Ge and their compounds, and 44 (54%) too low for metals' oxides. It orders only 24 of 35 clear pairs of films rightly, and wrongly makes nitride faster than silica in dilute HF, and Ge slower than Si in H₂O₂.", "Water's own path also runs in such a bath, so a barrier above water's doesn't mean that this etchant slows the step."], "members": [{"member": "Si(OH)₃–OSiH₃", "note": "Associative.", "ωB97M-V": 86.9, "PBE0-D3(BJ)": 84.0, "r²SCAN-D4": 76.5, "LC-ωPBE-D3(BJ)": 87.8, "ωB97M-V in C-PCM": 96.5}, {"member": "Si(OH)₂F–OSiH₃", "note": "Associative.", "ωB97M-V": 67.1, "PBE0-D3(BJ)": 66.7, "r²SCAN-D4": 58.1, "LC-ωPBE-D3(BJ)": 66.1, "CCSD(T)": 76.5, "ωB97M-V in C-PCM": 79.2}, {"member": "Si(OH)F₂–OSiH₃", "note": "Associative.", "ωB97M-V": 51.8, "PBE0-D3(BJ)": 53.4, "r²SCAN-D4": 47.9, "LC-ωPBE-D3(BJ)": 55.0, "CCSD(T)": 65.1, "ωB97M-V in C-PCM": 62.3}, {"member": "SiF₃–OSiH₃", "note": "Associative. Its record lists a doubt.", "ωB97M-V": 43.6, "PBE0-D3(BJ)": 45.7, "r²SCAN-D4": 35.7, "LC-ωPBE-D3(BJ)": 47.6, "CCSD(T)": 56.1, "ωB97M-V in C-PCM": 54.0}], "agreement": {"margin": 4.0, "all methods": {"on_each_member's_sign": {"agree": 4, "disagree": 0}, "on_each_pair's_order": {"agree": 6, "disagree": 0}}, "PBE0-D3(BJ) against ωB97M-V": {"on_each_member's_sign": {"agree": 4, "disagree": 0}, "on_each_pair's_order": {"agree": 6, "disagree": 0}, "mean_difference": 0.1, "mean_absolute_difference_as_percent_of_the_mean_size": 2.8, "mean_absolute_difference_in_changes_between_members_as_percent_of_their_mean_size": 11.7}, "r²SCAN-D4 against ωB97M-V": {"on_each_member's_sign": {"agree": 4, "disagree": 0}, "on_each_pair's_order": {"agree": 6, "disagree": 0}, "mean_difference": -7.8, "mean_absolute_difference_as_percent_of_the_mean_size": 12.5, "mean_absolute_difference_in_changes_between_members_as_percent_of_their_mean_size": 14.2}, "LC-ωPBE-D3(BJ) against ωB97M-V": {"on_each_member's_sign": {"agree": 4, "disagree": 0}, "on_each_pair's_order": {"agree": 6, "disagree": 0}, "mean_difference": 1.77, "mean_absolute_difference_as_percent_of_the_mean_size": 3.6, "mean_absolute_difference_in_changes_between_members_as_percent_of_their_mean_size": 11.9}, "ωB97M-V in C-PCM against ωB97M-V": {"on_each_member's_sign": {"agree": 4, "disagree": 0}, "on_each_pair's_order": {"agree": 6, "disagree": 0}, "mean_difference": 10.7, "mean_absolute_difference_as_percent_of_the_mean_size": 17.1, "mean_absolute_difference_in_changes_between_members_as_percent_of_their_mean_size": 5.2}, "CCSD(T) against ωB97M-V": {"on_each_member's_sign": {"agree": 3, "disagree": 0}, "on_each_pair's_order": {"agree": 3, "disagree": 0}, "mean_difference": 11.7, "mean_absolute_difference_as_percent_of_the_mean_size": 21.7, "mean_absolute_difference_in_changes_between_members_as_percent_of_their_mean_size": 16.6}}}, {"quantity": "the path's highest free energy above the separate reactants at 25 °C, in kJ/mol", "methods_and_checks": ["Each cluster is a free molecule, whose name gives the bond that breaks after a dash, or as atoms 1 and 2 of its SMILES, and one step's rate isn't a film's etch rate. The functionals' values are def2-TZVPD single points by PySCF 2.15.1, in SMD water unless another continuum is named, on B3LYP-D4's structures, which a learned potential proposed, and with B3LYP-D4's vibrations. Any CCSD(T) is Psi4 1.11's DLPNO, with MP2's correction to the basis limit and ωB97M-V's solvation. The separate reactants are the cluster alone, and the etchant with its waters, each at 1 mol/L but for water, which is pure. Every method's barrier is along the path whose top is the lowest found by ωB97M-V, though it may start from a minimum beside that path, and every method's highest free energy is on that same path, which needn't be the lowest by the other methods. These calculations missed their check against measurements. ωB97M-V's barriers are 13 kJ/mol (17%) off on average for molecules in water, and order 49 of 53 clearly different pairs rightly, but its differences are about as far off as the measured ones are large. Against films' etch rates it's 27 kJ/mol (30%) off for Si, Ge and their compounds, and 44 (54%) too low for metals' oxides. It orders only 24 of 35 clear pairs of films rightly, and wrongly makes nitride faster than silica in dilute HF, and Ge slower than Si in H₂O₂.", "Water's own path also runs in such a bath, so a barrier above water's doesn't mean that this etchant slows the step."], "members": [{"member": "Si(OH)₃–OSiH₃", "ωB97M-V": 86.9, "PBE0-D3(BJ)": 84.0, "r²SCAN-D4": 76.5, "LC-ωPBE-D3(BJ)": 87.8, "ωB97M-V in C-PCM": 96.5}, {"member": "Si(OH)₂F–OSiH₃", "ωB97M-V": 67.1, "PBE0-D3(BJ)": 66.7, "r²SCAN-D4": 58.1, "LC-ωPBE-D3(BJ)": 66.1, "CCSD(T)": 76.5, "ωB97M-V in C-PCM": 79.2}, {"member": "Si(OH)F₂–OSiH₃", "ωB97M-V": 51.8, "PBE0-D3(BJ)": 53.4, "r²SCAN-D4": 47.3, "LC-ωPBE-D3(BJ)": 55.0, "CCSD(T)": 65.1, "ωB97M-V in C-PCM": 62.3}, {"member": "SiF₃–OSiH₃", "ωB97M-V": 43.6, "PBE0-D3(BJ)": 45.7, "r²SCAN-D4": 35.7, "LC-ωPBE-D3(BJ)": 47.6, "CCSD(T)": 56.1, "ωB97M-V in C-PCM": 54.0}], "agreement": {"margin": 4.0, "all methods": {"on_each_member's_sign": {"agree": 4, "disagree": 0}, "on_each_pair's_order": {"agree": 6, "disagree": 0}}, "PBE0-D3(BJ) against ωB97M-V": {"on_each_member's_sign": {"agree": 4, "disagree": 0}, "on_each_pair's_order": {"agree": 6, "disagree": 0}, "mean_difference": 0.1, "mean_absolute_difference_as_percent_of_the_mean_size": 2.8, "mean_absolute_difference_in_changes_between_members_as_percent_of_their_mean_size": 11.7}, "r²SCAN-D4 against ωB97M-V": {"on_each_member's_sign": {"agree": 4, "disagree": 0}, "on_each_pair's_order": {"agree": 6, "disagree": 0}, "mean_difference": -7.95, "mean_absolute_difference_as_percent_of_the_mean_size": 12.8, "mean_absolute_difference_in_changes_between_members_as_percent_of_their_mean_size": 12.9}, "LC-ωPBE-D3(BJ) against ωB97M-V": {"on_each_member's_sign": {"agree": 4, "disagree": 0}, "on_each_pair's_order": {"agree": 6, "disagree": 0}, "mean_difference": 1.77, "mean_absolute_difference_as_percent_of_the_mean_size": 3.6, "mean_absolute_difference_in_changes_between_members_as_percent_of_their_mean_size": 11.9}, "ωB97M-V in C-PCM against ωB97M-V": {"on_each_member's_sign": {"agree": 4, "disagree": 0}, "on_each_pair's_order": {"agree": 6, "disagree": 0}, "mean_difference": 10.7, "mean_absolute_difference_as_percent_of_the_mean_size": 17.1, "mean_absolute_difference_in_changes_between_members_as_percent_of_their_mean_size": 5.2}, "CCSD(T) against ωB97M-V": {"on_each_member's_sign": {"agree": 3, "disagree": 0}, "on_each_pair's_order": {"agree": 3, "disagree": 0}, "mean_difference": 11.7, "mean_absolute_difference_as_percent_of_the_mean_size": 21.7, "mean_absolute_difference_in_changes_between_members_as_percent_of_their_mean_size": 16.6}}}]}